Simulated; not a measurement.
{"formula": "MgMn4P2", "space_group": "Cmmm", "property": "magnetic ordering temperature, exchange couplings and magnons", "method": {"name": "r²SCAN linear response, with a classical Monte Carlo", "program": "The DFT code and UppASD 6.0.2"}, "notes": ["The spins are turned slightly, with all the electrons free to relax, and the energy is mapped on E = −Σ J e·e over pairs of unit vectors, so a positive J favours parallel spins.", "The model leaves out anisotropy, which can hold a collinear order against a small gain.", "The Curie–Weiss temperature is much rougher than an ordering temperature, and can have the wrong sign where couplings compete.", "A coupling's neighbours are the number of such pairs that an atom of its first site has, on average.", "An element's sites are numbered as they come in the structure.", "The remaining notes are on the crystal's structure and ground state.", "r²SCAN can give a metal moments that are too large, or that the real one lacks, and can choose the wrong order.", "r²SCAN's large moments on Mn made several metals' volumes over 5% too large in our tests."], "caution": "Some of these results are doubtful; see the notes after them.", "values": {"neel_temperature_K": null, "mean_field_temperature_K": null, "curie_weiss_temperature_K": -1600, "model_keeps_the_order": false, "magnon_bandwidth_meV": null, "mean_spins_with_what_they_induce_μB": {"Mn1": 3.4, "Mn2": 3.26}, "chief_couplings": [{"pair": "Mn1–Mn1", "distance_Å": 2.64, "neighbours": 2, "spins": "opposed", "J_meV": -45.2}, {"pair": "Mn1–Mn1", "distance_Å": 4.03, "neighbours": 2, "spins": "parallel", "J_meV": -32.1}, {"pair": "Mn1–Mn1", "distance_Å": 4.03, "neighbours": 2, "spins": "parallel", "J_meV": 9.9}, {"pair": "Mn1–Mn1", "distance_Å": 6.21, "neighbours": 2, "spins": "opposed", "J_meV": -16.4}, {"pair": "Mn1–Mn1", "distance_Å": 6.21, "neighbours": 2, "spins": "opposed", "J_meV": -4.3}, {"pair": "Mn1–Mn2", "distance_Å": 2.64, "neighbours": 2, "spins": "opposed", "J_meV": -5.5}, {"pair": "Mn1–Mn2", "distance_Å": 2.85, "neighbours": 4, "spins": "parallel", "J_meV": -30.1}, {"pair": "Mn1–Mn2", "distance_Å": 4.82, "neighbours": 4, "spins": "opposed", "J_meV": -15.4}, {"pair": "Mn2–Mn2", "distance_Å": 2.65, "neighbours": 2, "spins": "opposed", "J_meV": 25.8}, {"pair": "Mn2–Mn2", "distance_Å": 4.03, "neighbours": 2, "spins": "parallel", "J_meV": -36.6}, {"pair": "Mn2–Mn2", "distance_Å": 4.03, "neighbours": 2, "spins": "parallel", "J_meV": 1.0}, {"pair": "Mn2–Mn2", "distance_Å": 4.82, "neighbours": 4, "spins": "opposed", "J_meV": -18.1}]}, "structure": {"cell": {"a": 4.024, "b": 12.859, "c": 4.029}, "sites": [["Mg", "2a", 0, 0, 0], ["Mn", "4i", 0, 0.3162, 0], ["Mn", "4j", 0, 0.1829, 0.5], ["P", "4j", 0, 0.4128, 0.5]], "relaxed_in": "r²SCAN", "starting_structure": "a guess, made by putting other elements into a known structure and scaling its cell"}, "ground_state": {"method": "r²SCAN", "program": "dft", "energy_above_hull_meV_per_atom": 175, "magnetic_order": "antiferromagnetic"}, "notes_on_the_results": {"notes": ["In this calculation it is a metal.", "All of one atom's couplings add up to: Mn1 +73.5, Mn2 −83.4 meV. In such a sum each counts as positive where it favours this order. The model fades them out between 12 and 24 Å, and each sum is of the faded ones, though the chief couplings are given whole. Couplings that aren't listed change these sums markedly. In the model, parallel spins lie 203 meV per spin above this order, with the structure held.", "Cooled in UppASD, the model ends in a spiral or canted state, 140 meV per spin below this order. In that state the Mn1–Mn2 pairs at 2.85 Å that are parallel in this order have a mean cosine of −0.28, and the Mn1–Mn2 pairs at 4.82 Å that are opposed in this order have a mean cosine of +0.28.", "In a classical Monte Carlo (UppASD) the cooled state orders at 1140 K, against 1360 K in mean field. Since that state isn't the collinear order that was calculated, neither of its temperatures is given as a value. Couplings from small turns may not hold so far from the calculated order, so they suggest only that turning some spins would lower it.", "The response is on a k-mesh of 972 points, with a smearing of 0.1 eV.", "A metal's distant couplings converge slowly. In our test on 142 metals of up to 16 atoms, by the force theorem, a k-mesh 1.5 times as fine, with the couplings faded out by 36 Å, changed the mean-field temperature by a median 1%. It changed those stiffnesses and magnon speeds that we would give as values by a median 3%, and one in ten by over 14%, and it reversed the order's stability against small turns in 9 of the metals."]}, "run_times": {"this_property": ["r²SCAN single point (7 atoms, 189 k-points, spin-polarised, light settings): 10 s on 4 vCPUs (AMD EPYC).", "r²SCAN single point with exchange couplings (7 atoms, 972 k-points, spin-polarised): 31 min on 16 vCPUs (Intel Xeon).", "UppASD, classical Heisenberg Monte Carlo temperature scan with the model's ground state (4 spins and 4,436 couplings per cell, supercells of some thousands of spins): 11 min on 4 vCPUs (AMD EPYC).", "Together these used 8.9 vCPU-hours."]}}